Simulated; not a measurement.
{"formula": "Ba8CaB6N12", "space_group": "Pm-3m", "property": "surface energy and band edges", "of": {"face": "(1 1 1)", "terminations": ["Ba, with 3 N at 0.21 Å beneath it as cut", "3 Ba, with 3 N at 0.31 Å beneath it as cut"]}, "method": {"name": "r²SCAN on a slab", "program": "dft"}, "notes": ["The cut breaks 16.6 Ba–N (2.77 to 2.97 Å) and 2.8 Ca–N (2.60 Å) bonds per nm², for the two new faces together.", "The slab's two sides differ, so its energy and stress are their means, and any pair of numbers is in the order of the terminations.", "The slab is bare and stoichiometric. A learned potential (PET-OMat) chose its cut.", "The remaining notes are on the crystal's structure and ground state.", "The gap in r²SCAN is typically 20 to 30% too narrow, by our tests."], "caution": "Some of these results are doubtful; see the notes after them.", "structure": {"cell": {"a": 7.914}, "sites": [["Ba", "8g", 0.2613, 0.2613, 0.2613], ["Ca", "1a", 0, 0, 0], ["B", "3c", 0, 0.5, 0.5], ["B", "3d", 0.5, 0, 0], ["N", "6e", 0.3286, 0, 0], ["N", "6f", 0.1691, 0.5, 0.5]], "relaxed_in": "r²SCAN", "starting_structure": "a guess, made by putting other elements into another crystal's structure, and relaxing or resizing it with learned potentials", "slab": {"atoms": 135, "thickness_A": 22.8, "surface_cell": {"a": 11.19, "b": 11.19, "gamma": 60.0}}}, "values": {"mean_surface_energy_J_per_m2": null, "ionisation_energy_eV": null, "electron_affinity_eV": null}, "ground_state": {"method": "r²SCAN", "program": "dft", "energy_above_hull_meV_per_atom": 3, "magnetic_order": "none"}, "notes_on_the_results": {"notes": ["Those differ slightly, which adds to the error of any difference between the runs, and can by itself fail a check.", "As cut, the slab has an electric field inside, from a polar cut or from charge that passes between its sides, and it wasn't relaxed. Another termination of this face needn't have one. Such a field tilts a slab's levels, and makes its energy depend on its thickness. So its figures are unreliable, and none is given as a value."], "on_the_method": {"known_error": "None applies, since it gives no value."}}, "run_times": {"this_property": ["The learned potential PET-OMat, first guess at the structure, which DFT may not use (27 atoms): 10 s on 4 vCPUs (AMD EPYC).", "The learned potential PET-OMat, screening and relaxations of candidate slabs, 7 runs: from 1.9 min (at most 128 atoms, 1 face) to 11 min (at most 128 atoms, 6 faces) on 16 vCPUs, summing to 33 min.", "r²SCAN single point, 22 runs: from 22 s (27 atoms, 441 k-points) to 15 min (162 atoms, 25 k-points, cell with vacuum) on 16 vCPUs (Intel Xeon), summing to 1.7 h.", "r²SCAN single point, 6 runs (27 atoms): from 18 s (24 k-points) to 32 s (32 k-points) on 4 vCPUs (Intel Xeon), summing to 2.6 min.", "r²SCAN single point, 2 runs (81 atoms, cell with vacuum): 2.2 min (9 k-points) and 8.4 min (49 k-points) on 16 vCPUs (Intel Xeon).", "r²SCAN single point with band energies (27 atoms, 3×3×3 k-mesh, bands at 1 k-point): 17 s on 4 vCPUs (Intel Xeon).", "HSE06 single point (27 atoms, 3×3×3 k-mesh): 13 s on 16 vCPUs (Intel Xeon).", "Together these used 39 vCPU-hours.", "These runs were for 9 cuts of its faces together."]}}